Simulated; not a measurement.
{"title": "Diffusion of N through Hf, as an interstitial", "series": ["Light impurities in Hf, between the sites", "N in elemental metals, between the sites"], "method": "Plane-wave PAW DFT in VASP 6.6.1, in a neutral periodic cell of the ideal crystal, of fixed size, with no spin–orbit coupling. The supercells have no spin, though PBEsol tested the guest's main structures for a moment. The learned potentials PET-MAD-S 1.6 and PET-OMat-S 1.0 proposed structures and shaped the optimiser's steps, and give none of the values. r²SCAN relaxed them with quicker settings: a coarse 2×2×2 k-mesh, a smearing of 0.2 eV, a cutoff of 400 eV, and softer PAW datasets, some with fewer semicore shells. Those also gave the guest's force constants, by central differences with the host held still. Its final energies are single points at 500 eV, with the recommended or harder datasets, on a 5×5×4 mesh in the coarse mesh's density (Harris's energy), extrapolated from a smearing of 0.1 eV to none. For those each structure was given any symmetry that it had within 0.1 Å, and stretched to those datasets' lattice, which was relaxed at 800 eV. r²SCAN+rVV10, PBEsol and RPBE gave single points at those structures on the coarse mesh, stretched to each one's own lattice (for r²SCAN+rVV10 only to first order, by the pressure), and take r²SCAN's correction for the mesh and its force constants. Each relaxed its own gases and elements.", "search": "Between them the potentials found 5 forms and tried 35 paths. r²SCAN's runs on those that could matter numbered 6 for single points, 1 for relaxations and 1 for searches for saddles. Each new saddle that converged was followed down to its ends. Twenty random cases were searched again, harder and from another seed but with the same potentials. They gave no path that was over 0.02 eV (1%) lower. The guest may push out a host atom that stays near, but the crystal has no other defect. In a real film, grain boundaries are often much faster than the lattice.", "definitions": "A migration barrier is the highest saddle of the lowest path found on which the guest can travel without end in those directions, over its lowest form. Directions are on the conventional cell's three axes. The diffusivity is a lone interstitial's, from harmonic transition-state theory for each hop found, summed over the crystal's network of them. It counts only the guest's own vibrations, and leaves out the host's, tunnelling, recrossing, expansion, melting and changes of phase. The theory fails where a barrier is under a few kT, and an error of 0.1 eV is 0.75 decades at 400 °C. The activation energy and D₀ are those of the tangent to ln D against 1/kT. The permeability is the interstitials' steady flux times a film's thickness, with 1 bar of each named gas on one side and no guest on the other. It assumes a dilute solution, surfaces in equilibrium with the gases, and that no compound of the guest forms, so under a reactive gas it's only a coefficient, to be scaled down to the guest's real activity. A relaxation volume is the defect's swelling of the crystal at a fixed shape: the rise in the cell's pressure times its volume, over the bulk modulus for an even scaling of the perfect crystal. A free crystal's can differ much where the crystal is anisotropic or its atoms shift under pressure, and a small one even in sign. The strain energy is roughly what the even swelling would release, and hasn't been taken off.", "known_errors": "The main method was set against measurements of B, C, N or O in metals, few of which are the metals of chips: 17 activation energies were off by 11% on average (0.16 eV, at worst 0.59, and 8 too high), and their changes between hosts by 43%, with the right sign in 26 of the 27 large ones; 14 diffusivities were off by 1.3 decades on average (at worst 2.8, and 2 too high). That missed our marks for the diffusivities. Any other quantity here is unchecked. In tests, a still finer mesh moved barriers by up to 0.04 eV (3%) in eight cases, harder datasets at 600 eV by up to 0.01 eV (1%) in six, and a self-consistent density by as much in five. The fine mesh's own correction can be 0.2 eV (about 10%), so the path that the coarse one chose may not be quite the lowest. The cell's size wasn't tested. Relaxation volumes come from the coarse mesh, and were up to 12% off for five interstitials, and probably about 20% for copper's vacancy, though one doubtful test gave 50%. A hop that seemed to lie well under the highest had only one single point, which can miss its top.", "host": {"name": "Hf", "structure": "hexagonal close-packed", "space_group": "P6_3/mmc (194)", "r²SCAN lattice constants, Å": [3.193, 3.193, 5.037], "r²SCAN bulk modulus, under a uniform stretch with no relaxation, GPa": 114, "supercell": "96 sites, about 13 Å or more from their images"}, "values": {"migration barrier in all three dimensions, eV": {"static": {"r²SCAN": 2.8, "r²SCAN+rVV10": 2.86, "PBEsol": 2.78, "RPBE": 2.49}, "with zero-point energies": {"r²SCAN": 2.79, "r²SCAN+rVV10": 2.85, "PBEsol": 2.77, "RPBE": 2.47}}, "agreement": "r²SCAN, r²SCAN+rVV10, PBEsol and RPBE put the lowest static barrier from 2.49 to 2.86 eV, a spread of 13% of r²SCAN's value.", "diffusivity in the fastest direction": {"direction, in r²SCAN at 400 °C": "All lie within 0.2 decades.", "log₁₀ D, with D in m²/s": {"100 °C": {"r²SCAN": -43.9, "r²SCAN+rVV10": -44.7, "PBEsol": -43.6, "RPBE": -39.6}, "400 °C": {"r²SCAN": -27.0, "r²SCAN+rVV10": -27.5, "PBEsol": -26.8, "RPBE": -24.7}, "800 °C": {"r²SCAN": -19.2, "r²SCAN+rVV10": -19.5, "PBEsol": -19.1, "RPBE": -17.7}}, "activation energy at 400 °C, eV": {"r²SCAN": 2.8, "r²SCAN+rVV10": 2.86, "PBEsol": 2.78, "RPBE": 2.49}, "log₁₀ D₀ at 400 °C, with D₀ in m²/s": {"r²SCAN": -6.0, "r²SCAN+rVV10": -6.0, "PBEsol": -6.0, "RPBE": -6.0}}, "diffusivity in the slowest direction": {"direction, in r²SCAN at 400 °C": "All lie within 0.2 decades.", "log₁₀ D, with D in m²/s": {"100 °C": {"r²SCAN": -43.9, "r²SCAN+rVV10": -44.7, "PBEsol": -43.6, "RPBE": -39.7}, "400 °C": {"r²SCAN": -27.0, "r²SCAN+rVV10": -27.5, "PBEsol": -26.9, "RPBE": -24.7}, "800 °C": {"r²SCAN": -19.2, "r²SCAN+rVV10": -19.5, "PBEsol": -19.1, "RPBE": -17.7}}, "activation energy at 400 °C, eV": {"r²SCAN": 2.8, "r²SCAN+rVV10": 2.86, "PBEsol": 2.78, "RPBE": 2.49}, "log₁₀ D₀ at 400 °C, with D₀ in m²/s": {"r²SCAN": -6.1, "r²SCAN+rVV10": -6.1, "PBEsol": -6.1, "RPBE": -6.1}}, "log₁₀ of the permeability in the fastest direction, in atoms m⁻¹ s⁻¹": {"under N₂": {"100 °C": {"r²SCAN": 38.6, "r²SCAN+rVV10": 39.7, "PBEsol": 36.4, "RPBE": 30.7}, "400 °C": {"r²SCAN": 29.5, "r²SCAN+rVV10": 30.1, "PBEsol": 28.3, "RPBE": 25.1}, "800 °C": {"r²SCAN": 25.4, "r²SCAN+rVV10": 25.7, "PBEsol": 24.6, "RPBE": 22.6}}, "under NH₃ and H₂": {"100 °C": {"r²SCAN": 35.3, "r²SCAN+rVV10": 36.4, "PBEsol": 29.9, "RPBE": 29.6}, "400 °C": {"r²SCAN": 30.3, "r²SCAN+rVV10": 30.8, "PBEsol": 27.2, "RPBE": 27.1}, "800 °C": {"r²SCAN": 28.1, "r²SCAN+rVV10": 28.5, "PBEsol": 26.2, "RPBE": 26.1}}}}, "the lowest form, in r²SCAN": {"form": "The guest lies 2.23 Å from the nearest site, which is one of Hf.", "guest's nearest atoms' distances, Å": {"Hf": [2.22, 2.22, 2.22, 2.22, 2.22, 2.22]}, "guest's Bader charge, e": -1.93, "guest's Bader volume, Å³": 11.1, "quanta of the guest's vibrations, meV": [62, 62, 62], "relaxation volume, Å³": 4.0, "strain energy of the fixed cell, eV": 0.0, "atoms around the guest (x y z from it, Å)": "Hf 0.00 1.82 -1.27; Hf -1.58 -0.91 -1.27; Hf 1.58 -0.91 -1.27; Hf -1.58 0.91 1.27; Hf 1.58 0.91 1.27; Hf 0.00 -1.82 1.27; Hf -3.21 1.85 -1.28; Hf 3.21 1.85 -1.28"}, "the highest saddle for travel in all three dimensions, in r²SCAN": {"on a hop in which": "the guest moves 2.23 Å", "form": "The guest lies 1.78 Å from the nearest site, which is one of Hf.", "guest's nearest atoms' distances, Å": {"Hf": [1.99, 1.99, 2.04]}, "guest's Bader charge, e": -1.74, "guest's Bader volume, Å³": 12.7, "quanta of the guest's vibrations across the path, meV": [71, 89], "relaxation volume, Å³": 10.4, "strain energy of the fixed cell, eV": 0.02, "atoms around the guest (x y z from it, Å)": "Hf -1.81 -0.25 0.79; Hf 1.81 -0.25 0.79; Hf 0.00 0.85 -1.86; Hf 0.00 2.51 0.76; Hf 0.00 -2.95 0.79; Hf -1.64 -2.08 -1.77; Hf 1.64 -2.08 -1.77; Hf 0.00 0.68 3.36"}, "path": {"about": "These hops can be repeated without end, with any steps between forms that differ by under 0.35 Å, which are taken to have no barrier and aren't listed. Energies here are r²SCAN's with the quicker settings, which can be 0.1 eV or more off, over form A, which is the lowest. A form with no energy wasn't fully relaxed in DFT, and its shape may be a learned potential's.", "forms": {"A": {"energy, eV": 0.0, "form": "The guest lies 2.23 Å from the nearest site, which is one of Hf.", "guest's nearest atoms' distances, Å": {"Hf": [2.22, 2.22, 2.22, 2.22, 2.22, 2.22]}}, "B": {"energy, eV": null, "form": "The guest lies 1.84 Å from the nearest site, which is one of Hf.", "guest's nearest atoms' distances, Å": {"Hf": [2.03, 2.03, 2.03, 2.35, 2.35]}}}, "hops": [{"from": "A", "to": "B", "in which": "the guest moves 2.23 Å", "top, eV": 2.76}, {"from": "B", "to": "A", "in which": "the guest moves 2.23 Å", "top, eV": 2.76}]}, "run_times": ["a perfect crystal, relaxed in r²SCAN in VASP, 3 runs (2 atoms): 111 to 262 s each on 32 vCPUs (AMD EPYC).", "a perfect crystal, relaxed in PBEsol in VASP, 2 runs (2 atoms): 123 to 167 s each on 32 vCPUs (AMD EPYC).", "a perfect crystal, relaxed in RPBE in VASP, 2 runs (2 atoms): 101 to 115 s each on 32 vCPUs (AMD EPYC).", "a perfect crystal, relaxed in r²SCAN+rVV10 in VASP, 2 runs (2 atoms): 176 to 178 s each on 32 vCPUs (AMD EPYC).", "a reference gas, relaxed in r²SCAN in VASP, with its vibrations, 3 runs (2 to 4 atoms): 197 to 542 s each on 16 vCPUs (AMD EPYC).", "a reference gas, relaxed in PBEsol in VASP, with its vibrations, 3 runs (2 to 4 atoms): 131 to 211 s each on 16 vCPUs (AMD EPYC).", "a reference gas, relaxed in RPBE in VASP, with its vibrations, 3 runs (2 to 4 atoms): 90 to 210 s each on 16 vCPUs (AMD EPYC).", "a reference gas, relaxed in r²SCAN+rVV10 in VASP, with its vibrations, 3 runs (2 to 4 atoms): 550 to 1,448 s each on 16 vCPUs (AMD EPYC).", "single points in r²SCAN and r²SCAN+rVV10 in VASP, with Bader charges by critic2, and r²SCAN's levels on the fine mesh, 3 runs (96 to 97 atoms): 5,173 to 9,825 s each on 32 vCPUs (AMD EPYC, Intel Xeon).", "a PBEsol single point in VASP, on the coarse mesh, 3 runs (96 to 97 atoms): 996 to 1,954 s each on 16 vCPUs (AMD EPYC).", "a RPBE single point in VASP, on the coarse mesh, 3 runs (96 to 97 atoms): 997 to 2,392 s each on 16 vCPUs (AMD EPYC, Intel Xeon).", "a search for forms and paths with the learned potential PET-MAD-S 1.6, which only proposes structures (97 atoms): 184 s on 8 vCPUs (AMD EPYC).", "a search for forms and paths with the learned potential PET-OMat-S 1.0, which only proposes structures (97 atoms): 194 s on 8 vCPUs (AMD EPYC).", "the choice of the next runs, with any further paths from the learned potential PET-MAD-S 1.6, 3 runs: 2 s each on 4 vCPUs (AMD EPYC).", "a r²SCAN single point in VASP, to screen a proposed structure, 6 runs (97 atoms): 888 to 3,605 s each on 16 vCPUs (AMD EPYC, Intel Xeon).", "a r²SCAN relaxation in VASP, with the guest's force constants (97 atoms): 6,379 s on 32 vCPUs (Intel Xeon).", "a r²SCAN search for a saddle in VASP, with the guest's force constants and a descent to its ends (97 atoms): 5,619 s on 32 vCPUs (AMD EPYC).", "PBEsol single points in VASP, with and without spin, 2 runs (97 atoms): 2,551 to 2,844 s each on 16 vCPUs (AMD EPYC, Intel Xeon)."]}